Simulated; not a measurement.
{"formula": "SrAu5Al", "space_group": "I-4m2", "property": "Bader charges", "method": {"name": "r²SCAN, with Bader's analysis of the density", "program": "our DFT code", "known_error": "In our tests on over 100 crystals, our DFT code's and VASP's mean charges of an element differed by 0.01 e in the median, and by about 0.3 e at most, in perchlorates, where our DFT code's match a calculation with all the electrons."}, "notes": ["A Bader charge is not an oxidation state: in a salt it's usually smaller, and in an alloy it also counts how the atoms share the space.", "Our own script averages the atoms' charges, and gives any maximum of the density on a bond between two like atoms of a non-metal or metalloid to those atoms.", "Electrons between the atoms, as in an electride, count as an atom's unless the density has a maximum there.", "The values leave out spin–orbit coupling."], "structure": {"cell": {"a": 7.176, "c": 5.327}, "sites": [["Sr", "2a", 0, 0, 0], ["Au", "2c", 0, 0.5, 0.25], ["Au", "8g", 0.3045, 0.3045, 0], ["Al", "2d", 0, 0.5, 0.75]], "relaxed_in": "r²SCAN", "starting_structure": "a guess, made by putting other elements into another crystal's structure, and relaxing or resizing it with learned potentials"}, "values": {"mean_charges_e": {"Sr": 1.45, "Au": -0.61, "Al": 1.58}, "mean_basin_volumes_Å3": {"Sr": 16.8, "Au": 22.2, "Al": 9.4}}, "ground_state": {"method": "r²SCAN", "program": "our DFT code", "energy_above_hull_meV_per_atom": 12, "magnetic_order": "none"}, "run_times": {"this_property": ["Our DFT code, r²SCAN single point with Bader charges (7 atoms, 640 k-points): 24 s on 4 vCPUs (AMD EPYC)."]}}